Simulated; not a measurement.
{"formula": "Sr4CuRh2O9", "space_group": "C2", "property": "orbital make-up of the electronic states", "method": {"name": "r²SCAN+U (U = 3 eV on Cu), with Löwdin's projections of the states", "program": "our DFT code", "known_error": "In our tests on eleven compounds of Cr to Ni, VASP's U, which acts on other orbitals than our DFT code's, gave the d states 1 to 9 points more of the valence edge, in one made the lowest empty state another band's, and moved the d states' centre up by up to 0.4 eV and the anion's p down by up to 0.6 in the five where those were compared, while another choice of orbitals often changes a share by 10 to 60% of itself."}, "notes": ["Our DFT code projects the states on free atoms' orbitals, made orthogonal by Löwdin's method, and our own script averages over energy, so counts and shares are approximate.", "A shell's centre is the mean energy of the middle 80% of its filled states, over all its element's atoms, and its marks are the means around their 10% and 90% points. Its count includes its share of the bonds, so a formally empty shell has one too.", "What a shell has below the lowest energy that is counted, as in the 2s bands of N, O and F, is left out, so its count can be short.", "Energies are from the Fermi level, and states are counted down to −12 eV. A shell may have gaps between its marks, so its centre is a mean and needn't be a level. Weight in a distant band can pull a mark far out, and the centre too.", "The U lowers the filled states of the shell that it acts on and raises the empty ones, so these figures depend on its size.", "Densities of states are of both spins, and are converged to about 5%, except beside narrow peaks and in dips. Those at the Fermi level are averaged over about 0.1 eV, so beside a steep edge they take in its tail.", "The rest of the states lies in shells that aren't named, such as most elements' outer s, or in no orbital, as between the atoms. Most metals' empty p shells aren't projected on, so their neighbours' counts and shares take in part of that weight.", "The empty d shell of Sr is projected on for the shares, and not for the counts.", "The d shell of Sr is wide enough to take in part of the neighbours' states, so its weight at the Fermi level can be too high.", "The remaining notes are on the crystal's structure and ground state.", "r²SCAN+U can choose the wrong magnetic order, or give one to a crystal that really has none."], "caution": "The crystal's structure or ground state is in some doubt; see the notes after the results.", "structure": {"cell": {"a": 16.674, "b": 9.691, "c": 8.045, "beta": 90.63}, "sites": [["Sr", "2a", 0, 0, 0], ["Sr", "2b", 0, 0.0288, 0.5], ["Sr", "4c", 0.0142, 0.6777, 0.2508], ["Sr", "4c", 0.1512, 0.1723, 0.2495], ["Sr", "4c", 0.1629, 0.2055, 0.7591], ["Sr", "4c", 0.1663, 0.5156, 0.4969], ["Sr", "4c", 0.1854, 0.5285, 0.0082], ["Cu", "2a", 0, 0.4184, 0], ["Cu", "4c", 0.1691, 0.7922, 0.7667], ["Rh", "4c", 0.0007, 0.3529, 0.6613], ["Rh", "4c", 0.166, 0.8544, 0.1021], ["Rh", "4c", 0.1671, 0.8613, 0.4269], ["O", "2b", 0, 0.5181, 0.5], ["O", "4c", 0.005, 0.1792, 0.7818], ["O", "4c", 0.0803, 0.4308, 0.1849], ["O", "4c", 0.0788, 0.4382, 0.8187], ["O", "4c", 0.0793, 0.919, 0.2609], ["O", "4c", 0.082, 0.2826, 0.5011], ["O", "4c", 0.0908, 0.756, 0.9493], ["O", "4c", 0.0929, 0.7706, 0.5791], ["O", "4c", 0.1561, 0.0236, 0.9702], ["O", "4c", 0.1602, 0.0316, 0.5398], ["O", "4c", 0.1776, 0.6899, 0.2681], ["O", "4c", 0.2482, 0.7989, 0.5894], ["O", "4c", 0.2503, 0.782, 0.9502], ["O", "4c", 0.2455, 0.9466, 0.2617]], "relaxed_in": "r²SCAN+U (U = 3 eV on Cu)", "starting_structure": "a guess, made by putting other elements into another crystal's structure, and relaxing or resizing it with learned potentials"}, "values": {"filled_shells": {"Cu 3d": {"electrons_per_atom": 9.3, "centre_eV": -4.19, "lower_mark_eV": -6.0, "upper_mark_eV": -2.3}, "Rh 4d": {"electrons_per_atom": 7.0, "centre_eV": -3.67, "lower_mark_eV": -6.2, "upper_mark_eV": -0.5}, "O 2p": {"electrons_per_atom": 5.1, "centre_eV": -3.26, "lower_mark_eV": -5.7, "upper_mark_eV": -1.1}}, "states_at_the_fermi_level_per_eV_per_atom": 0.27, "mean_states_per_eV_per_atom_in_ranges_from_the_fermi_level": {"−1.5 to 0 eV": 0.49, "−0.3 to 0 eV": 0.23, "0 to 0.3 eV": 0.22, "0 to 1.5 eV": 0.095}, "shares_at_the_fermi_level_percent": {"Rh 4d": 49, "O 2p": 44, "Sr 4d": 4, "Cu 3d": 1, "the rest": 3}, "states_at_the_fermi_level_per_eV_per_atom_of_its_element": {"Sr 4d": 0.04, "Cu 3d": 0.043, "Rh 4d": 1.06, "O 2p": 0.21}}, "ground_state": {"method": "r²SCAN+U", "program": "our DFT code", "energy_above_hull_meV_per_atom": 0, "magnetic_order": "ferromagnetic", "kind_of_order_is_decided_in_this_method": false}, "notes_on_the_results": {"notes": ["Within 1.5 eV of the Fermi level the density of states, per eV and atom and averaged over about 0.1 eV, is highest (0.86) at −0.55 eV. It stays above half of that from −0.97 to −0.33 eV. Unaveraged, it is under 0.002, as in a gap or a very light band, from about +0.67 to +1.42 eV.", "The remaining notes are on the crystal's structure and ground state.", "The magnetic order is undecided, since the lowest states are too close to rank with confidence.", "The electrons with a U may settle in several states, and this is the lowest that a search found in this cell.", "The ground state's Fermi level lies about 0.6 eV below a gap of about 0.8 eV, with 6 holes between them for every 48 atoms.", "The crystal comes out as a metal with its U, which suits insulators: a U favours moments, and an order of charges or orbitals that would open a gap can be missed.", "The ground state leaves out spin–orbit coupling, which is strong on Rh, and can change or remove the moments, and with them the order and any gap."]}, "run_times": {"this_property": ["Our DFT code, r²SCAN+U single point with density of states, 2 runs (48 atoms, 5×5×5 k-mesh, 8×8×8 k-mesh for the density of states, spin-polarised): 29 to 31 min each on 16 vCPUs (AMD EPYC).", "Of these, the runs added for the analysis of the shells (methods run: r²SCAN+U) used 7.9 vCPU-hours.", "Of these, the runs added for the analysis of the Fermi level (methods run: r²SCAN+U) used 8.3 vCPU-hours.", "A calculation may also rest on runs that weren't added for it."]}}